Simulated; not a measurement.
{"series": "Wet etching by HF₂⁻, with 1 further water molecule: Si–SiH₃, with H or SiH₃ on the centre", "what_changes": "the number of SiH₃ groups on the centre", "about": "These values are gathered from the members' own records, and the series may have further members that aren't given here. A pair of members is compared in the methods that have both. The methods disagree on it if two put it in opposite orders, each by more than any stated margin, and it's otherwise too close to tell if one is within that margin. Signs are counted likewise. A percentage is null where the mean size is within the margin. Agreement between methods doesn't show that they're right.", "quantities": [{"quantity": "the free-energy barrier at 25 °C, in kJ/mol, as the largest rise from the separate reactants, their complex or an intermediate", "methods_and_checks": ["Each cluster is a free molecule, whose name gives the bond that breaks after a dash, or as atoms 1 and 2 of its SMILES, and one step's rate isn't a film's etch rate. The functionals' values are def2-TZVPD single points by PySCF 2.15.1, in SMD water unless another continuum is named, on B3LYP-D4's structures, which a learned potential proposed, and with B3LYP-D4's vibrations. Any CCSD(T) is Psi4 1.11's DLPNO, with MP2's correction to the basis limit and ωB97M-V's solvation. The separate reactants are the cluster alone, and the etchant with its waters, each at 1 mol/L but for water, which is pure. Every method's barrier is along the path whose top is the lowest found by ωB97M-V, though it may start from a minimum beside that path, and every method's highest free energy is on that same path, which needn't be the lowest by the other methods. These calculations missed their check against measurements. ωB97M-V's barriers are 13 kJ/mol (17%) off on average for molecules in water, and order 49 of 53 clearly different pairs rightly, but its differences are about as far off as the measured ones are large. Against films' etch rates it's 27 kJ/mol (30%) off for Si, Ge and their compounds, and 44 (54%) too low for metals' oxides. It orders only 24 of 35 clear pairs of films rightly, and wrongly makes nitride faster than silica in dilute HF, and Ge slower than Si in H₂O₂.", "The continuum alone hydrates a small ion too weakly, so with few waters the separate reactants lie too high, by tens of kJ/mol where there are none, and the levels above them are too low. The barrier can still be much higher, with so little water to carry a proton or hydrate the group that leaves."], "members": [{"member": "SiH₃–SiH₃", "note": "Associative. Its record lists a doubt.", "ωB97M-V": 95.1, "PBE0-D3(BJ)": 99.2, "r²SCAN-D4": 87.0, "LC-ωPBE-D3(BJ)": 111.1, "CCSD(T)": 106.2, "ωB97M-V in C-PCM": 94.0}, {"member": "SiH₂(SiH₃)–SiH₃", "note": "Associative.", "ωB97M-V": 109.0, "PBE0-D3(BJ)": 115.1, "r²SCAN-D4": 101.7, "LC-ωPBE-D3(BJ)": 125.0, "CCSD(T)": 122.7, "ωB97M-V in C-PCM": 105.7}, {"member": "SiH(SiH₃)₂–SiH₃", "note": "Associative. Its record lists a doubt.", "ωB97M-V": 115.5, "PBE0-D3(BJ)": 127.1, "r²SCAN-D4": 121.8, "LC-ωPBE-D3(BJ)": 140.0, "CCSD(T)": 125.9, "ωB97M-V in C-PCM": 114.3}], "agreement": {"margin": 4.0, "all methods": {"on_each_member's_sign": {"agree": 3, "disagree": 0}, "on_each_pair's_order": {"agree": 2, "disagree": 0, "too_close_to_tell": 1}}, "PBE0-D3(BJ) against ωB97M-V": {"on_each_member's_sign": {"agree": 3, "disagree": 0}, "on_each_pair's_order": {"agree": 3, "disagree": 0}, "mean_difference": 7.27, "mean_absolute_difference_as_percent_of_the_mean_size": 6.8, "mean_absolute_difference_in_changes_between_members_as_percent_of_their_mean_size": 36.8}, "r²SCAN-D4 against ωB97M-V": {"on_each_member's_sign": {"agree": 3, "disagree": 0}, "on_each_pair's_order": {"agree": 3, "disagree": 0}, "mean_difference": -3.03, "mean_absolute_difference_as_percent_of_the_mean_size": 6.8, "mean_absolute_difference_in_changes_between_members_as_percent_of_their_mean_size": 70.6}, "LC-ωPBE-D3(BJ) against ωB97M-V": {"on_each_member's_sign": {"agree": 3, "disagree": 0}, "on_each_pair's_order": {"agree": 3, "disagree": 0}, "mean_difference": 18.8, "mean_absolute_difference_as_percent_of_the_mean_size": 17.7, "mean_absolute_difference_in_changes_between_members_as_percent_of_their_mean_size": 41.7}, "CCSD(T) against ωB97M-V": {"on_each_member's_sign": {"agree": 3, "disagree": 0}, "on_each_pair's_order": {"agree": 2, "disagree": 0, "too_close_to_tell": 1}, "mean_difference": 11.7, "mean_absolute_difference_as_percent_of_the_mean_size": 11.0, "mean_absolute_difference_in_changes_between_members_as_percent_of_their_mean_size": 16.2}, "ωB97M-V in C-PCM against ωB97M-V": {"on_each_member's_sign": {"agree": 3, "disagree": 0}, "on_each_pair's_order": {"agree": 3, "disagree": 0}, "mean_difference": -1.87, "mean_absolute_difference_as_percent_of_the_mean_size": 1.8, "mean_absolute_difference_in_changes_between_members_as_percent_of_their_mean_size": 10.8}}}, {"quantity": "the path's highest free energy above the separate reactants at 25 °C, in kJ/mol", "methods_and_checks": ["Each cluster is a free molecule, whose name gives the bond that breaks after a dash, or as atoms 1 and 2 of its SMILES, and one step's rate isn't a film's etch rate. The functionals' values are def2-TZVPD single points by PySCF 2.15.1, in SMD water unless another continuum is named, on B3LYP-D4's structures, which a learned potential proposed, and with B3LYP-D4's vibrations. Any CCSD(T) is Psi4 1.11's DLPNO, with MP2's correction to the basis limit and ωB97M-V's solvation. The separate reactants are the cluster alone, and the etchant with its waters, each at 1 mol/L but for water, which is pure. Every method's barrier is along the path whose top is the lowest found by ωB97M-V, though it may start from a minimum beside that path, and every method's highest free energy is on that same path, which needn't be the lowest by the other methods. These calculations missed their check against measurements. ωB97M-V's barriers are 13 kJ/mol (17%) off on average for molecules in water, and order 49 of 53 clearly different pairs rightly, but its differences are about as far off as the measured ones are large. Against films' etch rates it's 27 kJ/mol (30%) off for Si, Ge and their compounds, and 44 (54%) too low for metals' oxides. It orders only 24 of 35 clear pairs of films rightly, and wrongly makes nitride faster than silica in dilute HF, and Ge slower than Si in H₂O₂.", "The continuum alone hydrates a small ion too weakly, so with few waters the separate reactants lie too high, by tens of kJ/mol where there are none, and the levels above them are too low. The barrier can still be much higher, with so little water to carry a proton or hydrate the group that leaves."], "members": [{"member": "SiH₃–SiH₃", "ωB97M-V": 95.1, "PBE0-D3(BJ)": 99.2, "r²SCAN-D4": 87.0, "LC-ωPBE-D3(BJ)": 111.1, "CCSD(T)": 106.2, "ωB97M-V in C-PCM": 94.0}, {"member": "SiH₂(SiH₃)–SiH₃", "ωB97M-V": 109.0, "PBE0-D3(BJ)": 115.1, "r²SCAN-D4": 101.7, "LC-ωPBE-D3(BJ)": 125.0, "CCSD(T)": 122.7, "ωB97M-V in C-PCM": 105.7}, {"member": "SiH(SiH₃)₂–SiH₃", "ωB97M-V": 115.5, "PBE0-D3(BJ)": 127.1, "r²SCAN-D4": 121.8, "LC-ωPBE-D3(BJ)": 140.0, "CCSD(T)": 125.9, "ωB97M-V in C-PCM": 114.3}], "agreement": {"margin": 4.0, "all methods": {"on_each_member's_sign": {"agree": 3, "disagree": 0}, "on_each_pair's_order": {"agree": 2, "disagree": 0, "too_close_to_tell": 1}}, "PBE0-D3(BJ) against ωB97M-V": {"on_each_member's_sign": {"agree": 3, "disagree": 0}, "on_each_pair's_order": {"agree": 3, "disagree": 0}, "mean_difference": 7.27, "mean_absolute_difference_as_percent_of_the_mean_size": 6.8, "mean_absolute_difference_in_changes_between_members_as_percent_of_their_mean_size": 36.8}, "r²SCAN-D4 against ωB97M-V": {"on_each_member's_sign": {"agree": 3, "disagree": 0}, "on_each_pair's_order": {"agree": 3, "disagree": 0}, "mean_difference": -3.03, "mean_absolute_difference_as_percent_of_the_mean_size": 6.8, "mean_absolute_difference_in_changes_between_members_as_percent_of_their_mean_size": 70.6}, "LC-ωPBE-D3(BJ) against ωB97M-V": {"on_each_member's_sign": {"agree": 3, "disagree": 0}, "on_each_pair's_order": {"agree": 3, "disagree": 0}, "mean_difference": 18.8, "mean_absolute_difference_as_percent_of_the_mean_size": 17.7, "mean_absolute_difference_in_changes_between_members_as_percent_of_their_mean_size": 41.7}, "CCSD(T) against ωB97M-V": {"on_each_member's_sign": {"agree": 3, "disagree": 0}, "on_each_pair's_order": {"agree": 2, "disagree": 0, "too_close_to_tell": 1}, "mean_difference": 11.7, "mean_absolute_difference_as_percent_of_the_mean_size": 11.0, "mean_absolute_difference_in_changes_between_members_as_percent_of_their_mean_size": 16.2}, "ωB97M-V in C-PCM against ωB97M-V": {"on_each_member's_sign": {"agree": 3, "disagree": 0}, "on_each_pair's_order": {"agree": 3, "disagree": 0}, "mean_difference": -1.87, "mean_absolute_difference_as_percent_of_the_mean_size": 1.8, "mean_absolute_difference_in_changes_between_members_as_percent_of_their_mean_size": 10.8}}}]}